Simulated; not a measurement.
{"material": "a (001) superlattice of perovskite SrTiO₃ and BaTiO₃, with 2 and 2 planes of cations in turn, stress-free", "wanted": "its energy against competing phases", "series": ["a (001) superlattice of perovskite SrTiO₃ and BaTiO₃, stress-free: the number of planes of each changes", "a (001) superlattice of perovskite SrTiO₃ and another oxide, with 2 and 2 planes of cations in turn, stress-free: that oxide changes", "a (hkl) superlattice of perovskite SrTiO₃ and BaTiO₃, with 2 and 2 planes of cations in turn, stress-free: the layers' plane changes"], "method": "Plane-wave PAW DFT in VASP 6.6.1 (a patched build, r10), at 0 K and without spin, in a neutral periodic cell, Sr₄Ba₄Ti₈O₂₄. It has a cutoff of 600 eV, mostly the GW potentials, a correction for Pulay stress, and 8 k-points, moved a quarter of a step off Γ. The learned potential PET-MAD searched for distortions from 34 shaken starts, and PBEsol relaxed its lowest minimum. Each functional relaxed the atoms and the lattice itself, and went on downhill wherever a vibration at Γ was unstable, alone or with a strain, whose stiffness was taken from the learned potential. So only distortions with this cell's period were tried. Each other phase has its own search and relaxations, in a cell and on a k-mesh of its own. HSE06's energies are for the r²SCAN+rVV10 structures, as PBEsol's on a fine k-mesh plus the hybrid's change from it on a coarse one.", "definitions": "A formula unit is that of the undoped host, SrTiO₃, with its share of any added or missing atoms. Energies have no zero-point or thermal part, and no surfaces. A cell's framework is the bonds of the cations on Ti's sites, up to 1.3 times each one's mean length. The cell counts as its phase while it keeps most of the ideal framework's bonds, gains few others, and keeps roughly its shape, so it may be tilted, distorted, or rebuilt around a dopant. Coordinations are Hoppe's effective ones. Other compounds of these elements, which weren't tried, may lie lower.", "known_errors": ["These energies have no check against measurements for such oxides.", "No superlattice has a check against measurements.", "In four cases, finer k-meshes moved these energies by up to 1.5 meV per formula unit (6% of that difference), and HSE06's by up to 4 meV (1% of that one).", "The learned potential slightly favours polar forms. Of the first 135 cells that were searched again from another seed, two ended lower, by 1 and 4 meV per formula unit. "], "a_formula_unit_could_split_into": {"perovskite SrTiO₃": 0.5, "perovskite BaTiO₃": 0.5}, "its energy over the compounds into which it could split, in meV per formula unit": {"r²SCAN+rVV10": 16.6, "PBEsol": 13.8, "LDA": 16.0, "HSE06": 19.8, "methods_agree_on_the_sign": "yes"}, "each_phase_in_r²SCAN+rVV10": {"perovskite": {"space_group": "Cm", "a_b_c_A": [3.947, 3.947, 3.96], "volume_per_formula_unit_A3": 61.69, "mean_bond_A_and_coordination": {"Sr": [2.761, 11.8], "Ba": [2.817, 11.9], "Ti": [1.953, 5.6]}, "framework's_bonds": {"ideal": 48, "lost": 0, "new": 0}, "largest_shift_from_an_ideal_site_A": 0.2, "HSE06_gap_eV": 3.55}, "perovskite SrTiO₃": {"space_group": "Cc", "a_b_c_A": [3.899, 3.899, 3.894], "volume_per_formula_unit_A3": 59.2, "mean_bond_A_and_coordination": {"Sr": [2.743, 11.7], "Ti": [1.949, 5.9]}, "framework's_bonds": {"ideal": 24, "lost": 0, "new": 0}, "largest_shift_from_an_ideal_site_A": 0.13, "HSE06_gap_eV": 3.49}, "perovskite BaTiO₃": {"space_group": "R3m", "a_b_c_A": [4.005, 4.005, 4.007], "volume_per_formula_unit_A3": 64.27, "mean_bond_A_and_coordination": {"Ba": [2.829, 11.9], "Ti": [1.952, 5.1]}, "framework's_bonds": {"ideal": 24, "lost": 0, "new": 0}, "largest_shift_from_an_ideal_site_A": 0.19, "HSE06_gap_eV": 3.87}}, "run_times": ["a search with the learned potential PET-MAD, 3 runs (20 to 40 atoms): 81 to 339 s each on 16 vCPUs (AMD EPYC).", "PBEsol relaxation in VASP, 2 runs (40 atoms): 335 to 576 s each on 32 vCPUs (AMD EPYC, Intel Xeon).", "PBEsol forces on displaced atoms in VASP, 5 runs (40 atoms): 1,116 to 1,818 s each on 32 vCPUs (AMD EPYC, Intel Xeon).", "r²SCAN+rVV10 relaxation in VASP, 2 runs (40 atoms): 1,009 to 1,477 s each on 32 vCPUs (AMD EPYC).", "PBEsol permittivity and Born charges by perturbation theory in VASP, 2 runs (40 atoms): 1,555 to 1,847 s each on 32 vCPUs (AMD EPYC).", "r²SCAN+rVV10 forces on displaced atoms in VASP, 4 runs (40 atoms): 960 to 1,617 s each on 32 vCPUs (AMD EPYC, Intel Xeon).", "r²SCAN+rVV10 relaxation under constant forces in VASP, 5 runs (40 atoms): 1,375 to 2,215 s each on 32 vCPUs (AMD EPYC, Intel Xeon).", "r²SCAN+rVV10 levels on a fine mesh in VASP (40 atoms): 573 s on 32 vCPUs (AMD EPYC).", "PBEsol relaxation under constant forces in VASP, 3 runs (40 atoms): 193 to 1,212 s each on 32 vCPUs (AMD EPYC, Intel Xeon).", "PBEsol levels on a fine mesh in VASP, 2 runs (40 atoms): 363 to 437 s each on 32 vCPUs (AMD EPYC).", "LDA relaxation in VASP (40 atoms): 802 s on 32 vCPUs (AMD EPYC).", "LDA forces on displaced atoms in VASP, 2 runs (40 atoms): 145 to 2,174 s each on 32 vCPUs (AMD EPYC, Intel Xeon).", "LDA permittivity and Born charges by perturbation theory in VASP (40 atoms): 2,153 s on 32 vCPUs (Intel Xeon).", "LDA relaxation under constant forces in VASP, 2 runs (40 atoms): 485 to 945 s each on 32 vCPUs (AMD EPYC).", "LDA levels on a fine mesh in VASP (40 atoms): 352 s on 32 vCPUs (Intel Xeon).", "HSE06 single point in VASP, 3 runs (20 to 40 atoms): 371 to 2,544 s each on 32 vCPUs (AMD EPYC).", "dielectric-dependent hybrid single point in VASP (40 atoms): 2,158 s on 32 vCPUs (AMD EPYC).", "PBEsol relaxation in VASP, 6 runs (20 atoms): 125 to 316 s each on 16 vCPUs (AMD EPYC, Intel Xeon).", "PBEsol forces on displaced atoms in VASP, 4 runs (20 atoms): 767 to 1,289 s each on 16 vCPUs (AMD EPYC).", "r²SCAN+rVV10 relaxation in VASP, 3 runs (20 atoms): 293 to 1,237 s each on 16 vCPUs (AMD EPYC).", "PBEsol permittivity and Born charges by perturbation theory in VASP, 2 runs (20 atoms): 1,120 to 1,308 s each on 16 vCPUs (AMD EPYC, Intel Xeon).", "r²SCAN+rVV10 forces on displaced atoms in VASP, 5 runs (20 atoms): 593 to 859 s each on 16 vCPUs (AMD EPYC).", "LDA relaxation in VASP, 2 runs (20 atoms): 174 to 856 s each on 16 vCPUs (AMD EPYC, Intel Xeon).", "LDA forces on displaced atoms in VASP, 3 runs (20 atoms): 135 to 547 s each on 16 vCPUs (AMD EPYC).", "PBEsol levels on a fine mesh in VASP, 2 runs (20 atoms): 176 to 291 s each on 16 vCPUs (AMD EPYC)."]}